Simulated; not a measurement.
{"series": "Ordered monolayers: R = butyl; bare Au(111); 3.92 molecules per nm²", "what_changes": "the head", "about": "These values are gathered from the members' own records, and the series may have further members that aren't given here. A pair of members is compared in the methods that have both. The methods disagree on it if two put it in opposite orders, each by more than any stated margin, and it's otherwise too close to tell if one is within that margin. Signs are counted likewise. A percentage is null where the mean size is within the margin. Agreement between methods doesn't show that they're right.", "quantities": [{"quantity": "the energy of the equation, per molecule, in eV", "methods_and_checks": ["Plane-wave PAW DFT in VASP 6.6.1, at 0 K with no vibrations. rev-vdW-DF2 relaxed the structures, and r²SCAN+rVV10, optB88-vdW and BEEF-vdW are single points on those. These calculations missed our marks against measured monolayers, as their changes of work function are off by 69 to 87%, mostly too negative, and their energies are unchecked. A second, harder search of 55 random layers found a packing over 0.1 eV lower for 3 of them, by up to 0.3 eV (16%). It moved their changes of work function, which depend strongly on the packing, by about 0.14 eV (12%) on average, and by up to 1.6 eV."], "members": [{"member": "R–COOH → RCOO* + ½ H₂", "rev-vdW-DF2": -0.05, "r²SCAN+rVV10": -0.13, "optB88-vdW": -0.23, "BEEF-vdW": 0.35}, {"member": "R–C≡CH → RCC* + ½ H₂", "rev-vdW-DF2": -0.13, "r²SCAN+rVV10": -0.2, "optB88-vdW": -0.16, "BEEF-vdW": 0.43}, {"member": "R–NH₂ → RNH₂*", "note": "Not every molecule has a bond to the face, going by distances.", "rev-vdW-DF2": -0.92, "r²SCAN+rVV10": -1.0, "optB88-vdW": -1.05, "BEEF-vdW": -0.56}, {"member": "R–OH → RO* + ½ H₂", "rev-vdW-DF2": 0.57, "r²SCAN+rVV10": 0.53, "optB88-vdW": 0.44, "BEEF-vdW": 0.96}, {"member": "R–PO(OH)₂ → RPO₃* + H₂", "rev-vdW-DF2": 0.95, "r²SCAN+rVV10": 0.89, "optB88-vdW": 0.76, "BEEF-vdW": 1.48}, {"member": "R–PO(OH)₂ → RPO₃H* + ½ H₂", "rev-vdW-DF2": -0.66, "r²SCAN+rVV10": -0.81, "optB88-vdW": -0.88, "BEEF-vdW": -0.18}, {"member": "R–SH → RS* + ½ H₂", "rev-vdW-DF2": -0.84, "r²SCAN+rVV10": -0.9, "optB88-vdW": -0.91, "BEEF-vdW": -0.33}, {"member": "R–SO₃H → RSO₃* + ½ H₂", "rev-vdW-DF2": -0.37, "r²SCAN+rVV10": -0.55, "optB88-vdW": -0.6, "BEEF-vdW": 0.01}], "agreement": {"margin": 0.1, "all methods": {"on_each_member's_sign": {"agree": 5, "disagree": 2, "too_close_to_tell": 1}, "on_each_pair's_order": {"agree": 25, "disagree": 0, "too_close_to_tell": 3}}, "r²SCAN+rVV10 against rev-vdW-DF2": {"on_each_member's_sign": {"agree": 7, "disagree": 0, "too_close_to_tell": 1}, "on_each_pair's_order": {"agree": 25, "disagree": 0, "too_close_to_tell": 3}, "mean_difference": -0.09, "mean_absolute_difference_as_percent_of_the_mean_size": 16.0, "mean_absolute_difference_in_changes_between_members_as_percent_of_their_mean_size": 6.8}, "optB88-vdW against rev-vdW-DF2": {"on_each_member's_sign": {"agree": 7, "disagree": 0, "too_close_to_tell": 1}, "on_each_pair's_order": {"agree": 25, "disagree": 0, "too_close_to_tell": 3}, "mean_difference": -0.147, "mean_absolute_difference_as_percent_of_the_mean_size": 26.3, "mean_absolute_difference_in_changes_between_members_as_percent_of_their_mean_size": 10.7}, "BEEF-vdW against rev-vdW-DF2": {"on_each_member's_sign": {"agree": 5, "disagree": 1, "too_close_to_tell": 2}, "on_each_pair's_order": {"agree": 26, "disagree": 0, "too_close_to_tell": 2}, "mean_difference": 0.451, "mean_absolute_difference_as_percent_of_the_mean_size": 80.4, "mean_absolute_difference_in_changes_between_members_as_percent_of_their_mean_size": 11.7}}}, {"quantity": "the change of work function, in eV", "methods_and_checks": ["Plane-wave PAW DFT in VASP 6.6.1, at 0 K with no vibrations. rev-vdW-DF2 relaxed the structures, and r²SCAN+rVV10, optB88-vdW and BEEF-vdW are single points on those. These calculations missed our marks against measured monolayers, as their changes of work function are off by 69 to 87%, mostly too negative, and their energies are unchecked. A second, harder search of 55 random layers found a packing over 0.1 eV lower for 3 of them, by up to 0.3 eV (16%). It moved their changes of work function, which depend strongly on the packing, by about 0.14 eV (12%) on average, and by up to 1.6 eV."], "members": [{"member": "R–COOH → RCOO* + ½ H₂", "rev-vdW-DF2": -0.71, "r²SCAN+rVV10": -0.58, "optB88-vdW": -0.69, "BEEF-vdW": -0.48}, {"member": "R–C≡CH → RCC* + ½ H₂", "rev-vdW-DF2": -2.07, "r²SCAN+rVV10": -2.06, "optB88-vdW": -2.04, "BEEF-vdW": -1.9}, {"member": "R–NH₂ → RNH₂*", "note": "Not every molecule has a bond to the face, going by distances.", "rev-vdW-DF2": -1.85, "r²SCAN+rVV10": -1.83, "optB88-vdW": -1.84, "BEEF-vdW": -1.75}, {"member": "R–OH → RO* + ½ H₂", "rev-vdW-DF2": -1.02, "r²SCAN+rVV10": -0.9, "optB88-vdW": -0.97, "BEEF-vdW": -0.81}, {"member": "R–PO(OH)₂ → RPO₃* + H₂", "rev-vdW-DF2": 0.03, "r²SCAN+rVV10": 0.29, "optB88-vdW": 0.09, "BEEF-vdW": 0.35}, {"member": "R–PO(OH)₂ → RPO₃H* + ½ H₂", "rev-vdW-DF2": -1.08, "r²SCAN+rVV10": -0.92, "optB88-vdW": -1.04, "BEEF-vdW": -0.83}, {"member": "R–SH → RS* + ½ H₂", "rev-vdW-DF2": -1.34, "r²SCAN+rVV10": -1.25, "optB88-vdW": -1.27, "BEEF-vdW": -1.12}, {"member": "R–SO₃H → RSO₃* + ½ H₂", "rev-vdW-DF2": -0.3, "r²SCAN+rVV10": -0.14, "optB88-vdW": -0.25, "BEEF-vdW": -0.06}], "agreement": {"margin": 0.3, "all methods": {"on_each_member's_sign": {"agree": 6, "disagree": 0, "too_close_to_tell": 2}, "on_each_pair's_order": {"agree": 23, "disagree": 0, "too_close_to_tell": 5}}, "r²SCAN+rVV10 against rev-vdW-DF2": {"on_each_member's_sign": {"agree": 6, "disagree": 0, "too_close_to_tell": 2}, "on_each_pair's_order": {"agree": 25, "disagree": 0, "too_close_to_tell": 3}, "mean_difference": 0.119, "mean_absolute_difference_as_percent_of_the_mean_size": 11.3, "mean_absolute_difference_in_changes_between_members_as_percent_of_their_mean_size": 10.9}, "optB88-vdW against rev-vdW-DF2": {"on_each_member's_sign": {"agree": 6, "disagree": 0, "too_close_to_tell": 2}, "on_each_pair's_order": {"agree": 23, "disagree": 0, "too_close_to_tell": 5}, "mean_difference": 0.0412, "mean_absolute_difference_as_percent_of_the_mean_size": 3.9, "mean_absolute_difference_in_changes_between_members_as_percent_of_their_mean_size": 2.8}, "BEEF-vdW against rev-vdW-DF2": {"on_each_member's_sign": {"agree": 6, "disagree": 0, "too_close_to_tell": 2}, "on_each_pair's_order": {"agree": 25, "disagree": 0, "too_close_to_tell": 3}, "mean_difference": 0.217, "mean_absolute_difference_as_percent_of_the_mean_size": 20.7, "mean_absolute_difference_in_changes_between_members_as_percent_of_their_mean_size": 8.4}}}]}